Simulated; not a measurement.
{"formula": "La2GeRuO8", "space_group": "C2", "property": "altermagnetism and spin splitting", "method": {"name": "r²SCAN", "program": "dft", "known_error": "Its classing of a given order agreed with a second analysis for all 137 antiferromagnets in our tests, so it is as sure as the calculated order and structure."}, "notes": ["These values belong to the calculated collinear order, which may well not be the real one, and another order would have others.", "The remaining notes are on the crystal's structure and ground state.", "r²SCAN can choose the wrong magnetic order, or give one to a crystal that really has none."], "caution": "The crystal's structure or ground state is in some doubt; see the notes after the results.", "values": {"is_altermagnet": false, "largest_spin_moment_within_a_sphere_μB": 0.85}, "structure": {"cell": {"a": 7.178, "b": 11.668, "c": 5.023, "beta": 130.2}, "sites": [["La", "2a", 0, 0, 0], ["La", "2b", 0, 0.2664, 0.5], ["Ge", "2a", 0, 0.5164, 0], ["Ru", "2b", 0, 0.7232, 0.5], ["O", "4c", 0.1292, 0.8288, 0.3973], ["O", "4c", 0.1495, 0.4295, 0.9036], ["O", "4c", 0.2043, 0.5989, 0.3915], ["O", "4c", 0.2347, 0.175, 0.0744]], "relaxed_in": "r²SCAN", "starting_structure": "a guess, made by putting other elements into another crystal's structure, and relaxing or resizing it with learned potentials"}, "ground_state": {"method": "r²SCAN", "program": "dft", "energy_above_hull_meV_per_atom": 20, "magnetic_order": "antiferromagnetic"}, "notes_on_the_results": {"notes": ["In the calculated order, spins are opposed in all of the Ru–Ru pairs at 5.02 Å and in all at 5.50 Å. The real crystal's pattern can be another.", "It isn't an altermagnet, since a translation takes one spin's atoms to the other's, which makes the two spins' bands the same at every k-point. None of the orders that were searched is one.", "The remaining notes are on the crystal's structure and ground state.", "Without a U, the gap in r²SCAN of a compound with moments on an open d shell can be several times too narrow.", "The ground state leaves out spin–orbit coupling, which is strong on Ru, and can change or remove the moments, and with them the order and any gap."]}}